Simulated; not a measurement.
{"reaction": "Al(CH3CH(CH3)O)(CH3)2 + Si(OH)3(Si(OH)3) → Al(CH3CH(CH3)O)(Si(OH)3)(CH3) + Si(OH)3(CH3)", "site": "Si(OH)3(Si(OH)3) stands for an oxygen vacancy, which is an Si–Si bond. The surface is silica.", "what": "Exchange. It breaks Al–C and Si–Si, and makes Al–Si and Si–C.", "abbreviations": {"CH3CH(CH3)O": "isopropoxide"}, "about": "In area-selective deposition, unwanted growth often starts at a few sites or flaws of the surface that should stay bare. This is one first reaction at such a site, of a precursor, a fragment of one, an inhibitor, a co-reactant or a by-product. The second reactant is a small molecule that stands for one site of a surface, and its other groups only cap the bonds that would go on into the solid. It's free in the gas, so it lacks the solid's stiffness, crowding and neighbouring sites, and a cap that bends round and binds can set a value or a trend. Each molecule is taken as a monomer, though some dimerise, as many of Al's do. The entropies and rates are those of two free molecules, so they don't give a chance of sticking to a surface. The reaction was listed by rule, so the same pair may react faster in another way, and its molecules may never have been made. A complex may be held by a cap, and needn't be the lowest. Formulas show which atoms were joined at the start, and no multiple bonds.", "method": {"program": "PySCF 2.15.1, in Gaussian basis sets with density fitting. Elements beyond Kr have scalar-relativistic core potentials, and lighter ones no relativity.", "search": "The learned potential OrbMol-v2 searched each molecule's shapes, conformers and spins. It sought the path from random guesses with the bonds half made, and by drawing the free molecules together, and followed each saddle down on both sides. Isomers of one complex are taken to interconvert freely.", "structures": "The lowest few forms of each molecule and the lowest path's saddles were relaxed in ωB97X-D3(BJ), in def2-TZVP with def2-SVP on C and H. So were that path's intermediates, and the reactants' complex and the deepest one where the potential binds them by over 34 kJ/mol, in one whole spin. That functional also gave the harmonic vibrations (by finite differences), the dipoles, the Mayer bond orders and the Hirshfeld charges, whose free atoms are spherical, spin-restricted Hartree–Fock ones.", "energies": "Single points on those structures in def2-TZVPD, with no counterpoise correction. ωB97M-V is the main method, and each molecule has the spin that is lowest in it. Open shells are unrestricted, and so is a singlet saddle, pair's complex or molecule with a partly filled d shell, where ωB97X-D3(BJ) finds that lower. Those states were tested for stability only in that functional, from which the others start. The d⁰ molecules of Cr, Ru and Os were tested too, unless a doubt says otherwise, but are taken as open shells only where all four functionals prefer that by 8 kJ/mol or more, since exact exchange favours it. Other singlet molecules are restricted and untested. r²SCAN has no exact exchange, and usually puts barriers too low. Spin–orbit coupling is left out, but for the levels of free O, OH and halogen atoms, which are from separate first-order PBE0 runs in our DFT code.", "CCSD(T)": "On restricted Hartree–Fock orbitals with a frozen core, in def2-TZVPP, plus MP2's change on going to def2-QZVPP. It isn't extrapolated to a complete basis. Transition metals' outer s and p shells, and the d shells of Ga to Br and In to I, are correlated in these valence bases with no counterpoise correction, which overbinds their saddles and complexes (by up to 26 kJ/mol, or 39%, in a few tests in MP2).", "thermal_terms": "Ideal gases at 1 bar, of rigid rotors with unscaled harmonic vibrations, each in one conformer. The entropy of modes under about 100 cm⁻¹ is damped by Grimme's formula. All the methods share these terms.", "rates": "Transition-state theory from the free reactants over each saddle, with Eckart's tunnelling. That is in series with their meeting, as hard spheres 5 Å across, and with the products' parting, by detailed balance with such a meeting (or for a single product, with its falling apart at kT/h). They're forward rates, in the limit of high pressure, with any complex in a steady state. An error of 10 kJ/mol changes one eightfold at 300 °C. The shared entropies' error can be tenfold too, and isn't in the spread."}, "known_errors": ["Against measurements on small molecules, ωB97M-V missed three of our five marks. Its reaction enthalpies are off by 7 kJ/mol on average (8%) in 27 cases with no transition metal, which passed, and by 20 (24%) in 14 with one, which missed. Its 16 rates of abstraction are off threefold on average, which passed. Its 12 other rates are off twentyfold, and their changes between like cases by 106%, which missed. The worst are its only two of transition metals: Ti(NMe2)4 with NH3 is ten million times too slow, for no known reason, and Fe(CO)4 with H2, which changes spin, 20,000 times too fast. Its 20 activation energies are off by 7 kJ/mol (42%), which missed. In that order CCSD(T), which lacks that Ti case, is off by 6%, 16%, elevenfold, eightfold and 21%. Four more cases have no calculated rate. Nearly all the rates are of silanes and germanes, and none is of Mo, W, Ru, Rh or Ir, nor of an exchange between centres, a silylation, an addition to an oxo or a transfer of O.", "In 47 random cases with a rate, most of them small, a separate search from other random starts gave one over ten times higher in 1 (2%), by 300,000 times, and over ten times lower in 2.", "DFT refines only the potential's lowest saddle for a stage, unless that fails. ", "No site's model was checked against a measurement on a surface. So a small difference between two sites may be chance."], "molecules": {"Al(CH3CH(CH3)O)(CH3)2": {"spin": "singlet", "reacting_bonds": ["Al–C 1.95 Å, order 1.08"], "charges_e": ["Al +0.61"], "dipole_D": 0.99, "symmetry_number": 1}, "Si(OH)3(Si(OH)3)": {"spin": "singlet", "reacting_bonds": ["Si–Si 2.32 Å, order 0.88"], "charges_e": ["Si +0.42"], "dipole_D": 0.12, "symmetry_number": 2}, "Al(CH3CH(CH3)O)(Si(OH)3)(CH3)": {"spin": "singlet", "reacting_bonds": ["Al–Si 2.43 Å, order 0.91"], "charges_e": ["Al +0.52"], "dipole_D": 1.85, "symmetry_number": 1}, "Si(OH)3(CH3)": {"spin": "singlet", "reacting_bonds": ["Si–C 1.85 Å, order 1.15"], "charges_e": ["Si +0.52"], "dipole_D": 1.45, "symmetry_number": 1}}, "reaction_enthalpy_at_298_K_kJ_mol": {"ωB97M-V": -9.6, "PW6B95-D3(BJ)": -10.3, "PBE0-D3(BJ)": -11.1, "r²SCAN-D4": -8.2, "CCSD(T)": -11.6, "range": "3.4 kJ/mol, 33% of their mean size", "signs": "agree"}, "of_which_zero_point_kJ_mol": 1.5, "reaction_entropy_at_298_K_J_mol_K": 6.7, "ωB97M-V_reaction_free_energy_at_1_bar_kJ_mol": {"100 °C": -12.0, "200 °C": -12.6, "300 °C": -13.2, "400 °C": -13.8}, "paths": [{"whole_spin": "singlet", "tries": 704, "path": "The lowest that one search found. A lower one may exist.", "another_search": "Those tries were in two searches, of which the other gave a path that DFT didn't confirm whole.", "stages": [{"imaginary_mode_cm-1": "175i", "enthalpy_over_the_free_reactants_at_298_K_kJ_mol": {"ωB97M-V": -1.0, "PW6B95-D3(BJ)": -9.0, "PBE0-D3(BJ)": -0.5, "signs": "too near zero to tell"}, "of_which_zero_point_kJ_mol": 13.6, "entropy_at_298_K_J_mol_K": -263.8, "parting": ["Al–C 2.23 Å, order 0.56", "Si–Si 2.29 Å, order 0.91"], "forming": ["Al–Si 3.04 Å, order 0.03", "Si–C 2.38 Å, order 0.43"], "other_bonds_between_the_two": ["Al–O 1.92 Å, order 0.59", "Al–O 1.99 Å, order 0.54"], "charge_on_the_first_reactants_atoms_e": -0.16, "structure_Å": "Al 0.00 0.00 0.00; C 0.49 -1.65 -1.41; H -0.53 -1.40 -1.77; H 0.49 -2.75 -1.54; H 1.17 -1.22 -2.16; C -0.36 1.28 -1.44; H 0.34 1.17 -2.29; H -1.38 1.11 -1.85; H -0.33 2.33 -1.10; C 1.09 2.69 1.83; H 1.14 3.77 2.06; H 1.70 2.16 2.59; H 1.54 2.53 0.84; C -0.35 2.18 1.86; H -0.93 2.75 1.10; C -1.00 2.42 3.22; H -1.01 3.49 3.48; H -0.45 1.87 4.01; H -2.04 2.05 3.22; O -0.40 0.81 1.56; O 1.77 -0.39 0.61; H 1.99 -0.04 1.48; Si 1.77 -2.12 0.53; O 2.86 -2.78 -0.50; H 2.66 -2.69 -1.44; O 2.58 -2.41 1.98; H 3.53 -2.55 1.92; Si -0.33 -2.79 1.16; O -1.20 -1.36 0.81; H -1.43 -0.81 1.59; O -0.98 -3.99 0.27; H -1.67 -4.53 0.68; O -0.60 -3.06 2.76; H 0.20 -3.03 3.31"}, {"saddle_between": "an intermediate that of the reacting bonds has only the old Si–Si and the new Si–C and the products' complex, by descents in DFT", "imaginary_mode_cm-1": "107i", "enthalpy_over_the_free_reactants_at_298_K_kJ_mol": {"signs": "agree"}, "of_which_zero_point_kJ_mol": 10.1, "entropy_at_298_K_J_mol_K": -235.3, "parting": ["Al–C 3.88 Å, order 0.00", "Si–Si 3.15 Å, order 0.21"], "forming": ["Al–Si 2.39 Å, order 0.71", "Si–C 1.85 Å, order 1.18"], "other_bonds_between_the_two": ["Al–O 2.17 Å, order 0.33", "Al–Si 3.03 Å, order 0.12", "Al–O 1.99 Å, order 0.46"], "charge_on_the_first_reactants_atoms_e": -0.13, "structure_Å": "Al 0.00 0.00 0.00; C 3.34 -1.36 1.43; H 3.01 -0.45 1.95; H 2.99 -2.22 2.03; H 4.44 -1.38 1.42; C -0.92 -0.02 -1.72; H -0.78 -0.99 -2.24; H -0.57 0.77 -2.41; H -2.01 0.12 -1.60; C 1.90 2.77 1.54; H 1.72 2.67 2.63; H 2.37 3.75 1.35; H 2.60 1.98 1.23; C 0.57 2.63 0.79; H 0.78 2.72 -0.29; C -0.42 3.73 1.17; H -0.01 4.73 0.96; H -1.36 3.61 0.61; H -0.65 3.67 2.25; O -0.01 1.37 1.07; O -1.38 -1.18 1.19; H -2.04 -0.93 1.85; Si 0.19 -1.73 1.64; O 0.41 -1.25 3.21; H 0.39 -0.29 3.29; O 0.28 -3.37 1.73; H 0.55 -3.75 0.89; Si 2.66 -1.42 -0.28; O 1.85 -2.77 -0.78; H 2.31 -3.23 -1.49; O 3.92 -1.40 -1.38; H 4.75 -1.01 -1.10; O 1.86 0.02 -0.72; H 2.05 0.33 -1.61"}], "lowest_complexes_found": [{"what": "the products' complex", "enthalpy_over_the_free_reactants_at_298_K_kJ_mol": {"ωB97M-V": -144.7, "PW6B95-D3(BJ)": -143.8, "PBE0-D3(BJ)": -146.6, "r²SCAN-D4": -147.1, "range": "3.3 kJ/mol, 2% of their mean size", "signs": "agree"}, "entropy_at_298_K_J_mol_K": -233.6, "parting": ["Al–C 4.71 Å, order 0.00", "Si–Si 3.70 Å, order 0.00"], "forming": ["Al–Si 2.47 Å, order 0.84", "Si–C 1.84 Å, order 1.22"], "other_bonds_between_the_two": ["Al–O 1.93 Å, order 0.58"], "charge_on_the_first_reactants_atoms_e": -0.1}, {"what": "an intermediate that of the reacting bonds has only the old Si–Si and the new Si–C", "enthalpy_over_the_free_reactants_at_298_K_kJ_mol": {"ωB97M-V": -123.9, "PW6B95-D3(BJ)": -127.6, "PBE0-D3(BJ)": -124.1, "r²SCAN-D4": -124.9, "range": "3.7 kJ/mol, 3% of their mean size", "signs": "agree"}, "entropy_at_298_K_J_mol_K": -236.3, "parting": ["Al–C 3.94 Å, order 0.00", "Si–Si 2.38 Å, order 0.93"], "forming": ["Al–Si 4.66 Å, order 0.00", "Si–C 1.87 Å, order 1.20"], "other_bonds_between_the_two": ["Al–O 1.83 Å, order 0.73", "Al–O 1.86 Å, order 0.61"], "charge_on_the_first_reactants_atoms_e": 0.01}, {"what": "the reactants' complex", "enthalpy_over_the_free_reactants_at_298_K_kJ_mol": {"ωB97M-V": -121.9, "PW6B95-D3(BJ)": -117.1, "PBE0-D3(BJ)": -122.6, "r²SCAN-D4": -126.6, "range": "9.5 kJ/mol, 8% of their mean size", "signs": "agree"}, "entropy_at_298_K_J_mol_K": -226.6, "parting": ["Al–C 1.96 Å, order 1.12", "Si–Si 2.32 Å, order 0.88"], "forming": ["Al–Si 3.23 Å, order 0.03", "Si–C 4.53 Å, order 0.00"], "other_bonds_between_the_two": ["Al–O 1.95 Å, order 0.55"], "charge_on_the_first_reactants_atoms_e": -0.12}]}], "rates": {"°C": [100, 200, 300, 400], "log10_rate_constant_cm3_per_molecule_and_s": {"ωB97M-V": [-20.0, -19.8, -19.6, -19.5], "PW6B95-D3(BJ)": [-18.9, -18.9, -18.9, -18.8], "PBE0-D3(BJ)": [-20.1, -19.8, -19.7, -19.5], "r²SCAN-D4": [-19.7, -19.5, -19.4, -19.3], "range": [1.2, 0.9, 0.8, 0.7]}, "ωB97M-V_log10_chance_per_collision": [-10.4, -10.3, -10.1, -10.0], "ωB97M-V_limited_at_300_°C_by": "a saddle", "ωB97M-V_tunnelling_factor_at_the_highest_saddle": [1.0, 1.0, 1.0, 1.0]}, "doubts": ["Some of these results are doubtful; see the notes after them."], "notes_on_the_results": {"doubts": ["The pair has a bound form at -145 kJ/mol in ωB97M-V, far under both the free reactants and the products. Unless only a cap holds that, the molecule may stay on the site instead, or react in another way.", "The highest saddle is also held by another of the model's groups (Al–O 1.92 Å, order 0.59; Al–O 1.99 Å, order 0.54). Unless that is a neighbouring group of the site itself, a surface may not offer it, so the saddle may lie too low.", "DFT didn't confirm the potential's lowest saddle for a stage of the singlet path, so the one given is from its next, which was up to 39 kJ/mol higher.", "Its highest saddle lies below the free reactants in electronic energy, where transition-state theory overstates the rate. No barrier was sought on the way into the complex before it."]}, "run_times": ["search over shapes, conformers and spins, with the learned potential OrbMol-v2, 4 runs (11 to 23 atoms): 27 to 137 s each on 4 vCPUs (AMD EPYC).", "ωB97X-D3(BJ) relaxations and vibrations, and single points in four functionals, in PySCF, 3 runs (11 to 20 atoms): 154 to 726 s each on 8 vCPUs (AMD EPYC).", "ωB97X-D3(BJ) relaxations and vibrations, and single points in four functionals, in PySCF (23 atoms): 1,185 s on 16 vCPUs (Intel Xeon).", "search for a reaction's path, with the learned potential OrbMol-v2, 2 runs (34 atoms): 3,960 to 7,065 s each on 16 vCPUs (AMD EPYC, Intel Xeon).", "ωB97X-D3(BJ) saddle search and vibrations, and single points in four functionals, in PySCF, 3 runs (34 atoms): 3,235 to 26,798 s each on 32 vCPUs (AMD EPYC).", "ωB97X-D3(BJ) relaxation of a complex, its vibrations, and single points in four functionals, in PySCF, 5 runs (34 atoms): 3,321 to 5,008 s each on 32 vCPUs (AMD EPYC).", "CCSD(T) in a triple-zeta basis, and MP2 in that and a quadruple-zeta one, in PySCF, 2 runs (14 to 20 atoms): 1,543 to 2,099 s each on 16 vCPUs (AMD EPYC, Intel Xeon).", "CCSD(T) in a triple-zeta basis, and MP2 in that and a quadruple-zeta one, in PySCF (23 atoms): 10,003 s on 32 vCPUs (AMD EPYC).", "CCSD(T) in a triple-zeta basis, and MP2 in that and a quadruple-zeta one, in PySCF (11 atoms): 257 s on 8 vCPUs (AMD EPYC)."]}